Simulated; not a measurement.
{"what": "One Ar atom of 15 eV hits Si(100)-(2×1), with one Br on each dimer atom, along the normal, as an ion from a plasma would", "aimed_at": "point 1 of an evenly scattered sequence", "series": "Other records change one of the energy, the projectile, the angle, the aim and the surface.", "method": "Born–Oppenheimer dynamics on r²SCAN forces from plane-wave PAW DFT in VASP, at a cutoff of 400 eV, with the PAW files Si_GW, H_GW, Br_GW and Ar_GW, the Γ point, Gaussian smearing of 0.08 eV and no dipole correction. Our script moved the atoms by velocity Verlet, with a varying time step. The slab was relaxed in r²SCAN, to forces of 0.04 eV/Å, and starts at rest, with no thermal or zero-point motion. The Ar arrives as a neutral atom with 15 eV far from the surface, and stands for an ion that has been neutralised on its way in. The atoms at the slab's back are on weak springs, with friction and a mass of at least 16 daltons, so that they take up the shock as a deep solid would. Atoms over 6.1 Å to the side of the first contact have a weaker friction, which takes up what would have spread sideways, unless the projectile has touched them or they're off their sites. Spin-polarised states are tried as atoms come loose. They're also tried every 70 steps while a bond is broken. If a trial's state is lower, and the atom or group that gains the moment is loose, that gets the difference back as motion, having been pulled back by too high a state. Otherwise the difference is lost. Whatever comes clear of the slab is taken out of the cell, and its energy is corrected for the rest of its way by calculating it and the slab apart. The run ends 60 fs after the last atom had 1 eV or was on its way out, or at a limit of time or steps. It goes on for up to 510 fs after the hardest collision while a halogen, or a projectile heavier than He, is driven in and most of the energy is potential, since it may then rebound. If a bond has changed, an atom other than H is over 2 Å from its place, or the slab has gained or lost an atom, it's then relaxed with its back held, which is a sudden quench.", "surface": "The slab was cut from the bulk crystal, with 7 atomic layers and an H-capped back. The lowest 2 layers and their H are held. For this impact it was repeated sideways, to 2 times the area and thickened by 2.7 Å of its crystal. The cell is Si₁₄₄Br₁₆H₃₂, over 236 Å², and 13.7 Å thick. Here only 64 atoms count as its back, and the rest are free.", "known_errors": "This is one trajectory, and no yield or mean. The first collision changes smoothly with the aim and the energy, but what leaves and what damage stays can change wholly with a shift of a few tenths of an Å, as a real surface's vibrations would bring. The surface is undamaged, where one under a plasma is soon disordered. The electrons stay in their ground state, so an ion's neutralisation energy and any heating of the electrons are left out. The usual cells' sizes and frictions were tested with the learned potential NEP89 and a ZBL repulsion, on 780 impacts of Ar at 25 to 75 eV on 13 surfaces, against cells of about 800 to 1,500 atoms, which for the amorphous ones were wider but no deeper. The projectile's fate was the same in 97%, and the energy that it kept differed by a mean 0.4% of the impact's. Where either cell lost an atom off its top, both lost as many in about 70%. The counts of broken bonds differed by 28% of their mean. This sort of impact hasn't been checked against measurements.", "depths": "Depths count down from the host's top, which is the highest atom of its own elements in the slab at rest, outside any loose molecule, and are negative above that. Bonds are judged by distance.", "first_atoms_near_the_line_of_flight_in_r²SCAN": [{"atom": "Br", "depth_Å": -2.1, "off_the_line_by_Å": 0.93, "bonded_to": "1 Si", "its_shortest_bond_Å": 2.22, "Bader_charge_e": -0.65}, {"atom": "Si", "depth_Å": 0.0, "off_the_line_by_Å": 0.7, "bonded_to": "3 Si and 1 Br", "its_shortest_bond_Å": 2.22, "Bader_charge_e": 0.69}, {"atom": "Si", "depth_Å": 1.2, "off_the_line_by_Å": 1.33, "bonded_to": "4 Si", "its_shortest_bond_Å": 2.35}, {"atom": "Si", "depth_Å": 2.69, "off_the_line_by_Å": 1.8, "bonded_to": "4 Si", "its_shortest_bond_Å": 2.33}], "outcome_in_r²SCAN": "The Ar is reflected, and keeps 3.70 eV (24.7% of its energy). Nothing else leaves within 519 fs. Once relaxed, atoms of the slab that have moved by over 1 Å: 1 Br (it began 2.1 Å above the host's top). The furthest move is 4.04 Å. Bonds between its remaining atoms that are broken: 1 Si–Si and 1 Si–Br. New ones: 2 Si–Br (2.31 to 2.36 Å).", "the_trajectory_in_r²SCAN": {"fs": 519, "steps": 185, "the_projectile's_greatest_depth_Å": -3.22, "its_closest_approaches_Å": {"Br": 1.86}, "falls_to_a_lower_electronic_state": ["0.09 eV at 177 fs"], "what_came_clear": [{"what": "Ar", "through": "the top", "clear_after_fs": 144, "kinetic_energy_far_away_eV": 3.7, "degrees_from_the_normal": 20, "turned_by_degrees": 160, "cost_of_the_rest_of_its_way_when_taken_out_eV": 0.01}], "greatest_kinetic_energy_of_one_of_the_slab's_atoms_eV": {"Si": {"in_the_trajectory": 1.09, "from_a_head-on_collision_of_two_free_atoms": 14.54}, "Br": {"in_the_trajectory": 6.77, "from_a_head-on_collision_of_two_free_atoms": 13.33}}, "where_the_energy_is_at_the_end_eV": {"the_motion_of_all_that_left": 3.7, "the_motion_of_all_that_stayed": 2.47, "potential_energy": 6.23, "taken_up_by_friction": 2.66, "lost_in_changes_of_electronic_state": 0.09, "lost_by_the_total's_error": -0.16}, "some_steps": {"columns": ["fs", "the projectile's depth, Å", "its kinetic energy, eV", "its nearest atom, Å", "the slab's kinetic energy, eV", "the potential energy, eV"], "rows": [[1.3, -5.84, 15.02, "Br 3.85", 0.0, -0.01], [8.9, -5.19, 14.97, "Br 3.23", 0.0, 0.04], [16.6, -4.54, 14.34, "Br 2.62", 0.01, 0.67], [24.8, -3.9, 10.52, "Br 2.06", 0.21, 4.32], [33.1, -3.44, 4.14, "Br 1.86", 2.55, 8.44], [37.8, -3.31, 3.9, "Br 2.00", 5.06, 6.11], [51.0, -3.22, 5.82, "Br 2.93", 7.63, 1.63], [63.3, -3.22, 5.61, "Br 2.80", 7.51, 1.97], [76.0, -3.27, 4.83, "Br 2.60", 6.77, 3.49], [90.4, -3.44, 2.91, "Br 2.29", 6.61, 5.59], [123.4, -4.55, 3.69, "Br 3.38", 6.01, 5.4], [138.4, -5.15, 3.72, "Br 4.10", 4.76, 6.61], [180.4, null, null, null, 3.91, 7.17], [516.4, null, null, null, 2.47, 6.25]]}}, "the_hardest_collision": {"about": "The step with the greatest force on the projectile, before anything had left. Its potential energy counts from the slab at rest and the projectile far away, and is a single point in each method on r²SCAN's structures. ", "fs": 33.1, "depth_Å": -3.44, "nearest_atom": "Br", "distance_Å": 1.86, "r²SCAN_force_eV_per_Å": 23.3, "the_projectile's_kinetic_energy_eV": 4.14, "potential_energy_eV": {"r²SCAN": 8.44, "r²SCAN+rVV10": 8.32, "PBEsol": 7.82, "RPBE": 8.62}, "the_methods'_spread": "0.80 eV, which is 5% of the impact's energy"}, "afterwards": {"about": "The slab was relaxed in r²SCAN to forces of 0.07 eV/Å, which can leave a few tenths of an eV of strain. The lasting energy is that of this slab, and of each atom or group that was taken out, relaxed and at rest, over the untouched slab's and the free projectile's. The other methods' are single points on r²SCAN's structures. One k-point couples the damage to its periodic images, so each method's value includes +0.21 eV, by which a shifted 2×2 mesh changes r²SCAN's on the same structures.", "lasting_energy_eV (negative is downhill)": {"r²SCAN": 3.61, "r²SCAN+rVV10": 3.53, "PBEsol": 3.05, "RPBE": 3.66}, "methods_on_its_sign": "they agree", "starting_places_with_no_like_atom_within_1_Å": "1 Br", "the_furthest_moves_of_over_1_Å": ["Br from 0.93 0.06 2.10 to 3.95 -0.21 -0.57"]}, "starting_structure": {"about": "36 atoms at and beneath the first contact, relaxed in r²SCAN. All places are in Cartesian Å, with x and y from the aim, and z from the host's top. The line of flight crosses x = y = 0 at z = 4.09.", "cell": [[10.872, 10.872, 0.0], [-10.872, 10.872, 0.0], [0.0, 0.0, 27.7]], "r²SCAN_gap_on_these_k-points_eV": 1.2, "atoms": ["Br 0.93 0.06 2.10", "Br -1.79 -2.66 2.10", "Br -1.81 2.79 2.10", "Br 3.63 -2.65 2.10", "Br -4.53 0.07 2.10", "Br 3.64 2.78 2.10", "Br 0.91 -5.36 2.10", "Br 0.91 5.51 2.10", "Si 0.41 0.57 0.00", "Si -1.30 2.28 -0.01", "Si -2.31 -2.15 0.00", "Si -4.01 -0.44 -0.01", "Si 3.13 3.29 0.00", "Si 1.42 5.00 -0.01", "Si 4.14 -3.16 -0.01", "Si 1.42 -5.87 -0.01", "Si -0.51 -1.23 -1.20", "Si 2.21 1.49 -1.20", "Si -3.23 -3.94 -1.20", "Si -3.09 1.36 -1.21", "Si -0.38 4.08 -1.21", "Si 2.34 -4.08 -1.21", "Si 5.06 -1.36 -1.21", "Si -5.81 -1.36 -1.21", "Si 0.91 -2.65 -2.45", "Si 3.63 0.07 -2.45", "Si -4.52 2.79 -2.45", "Si -1.80 -5.37 -2.45", "Si -1.80 0.06 -2.69", "Si 0.92 2.78 -2.69", "Si -4.52 -2.66 -2.69", "Si 2.28 -1.29 -3.84", "Si -0.44 -4.01 -3.84", "Si -0.44 1.42 -4.02", "Si -3.16 -1.30 -4.02", "Si 0.95 0.03 -5.29"]}, "run_times": ["r²SCAN relaxation in VASP (192 atoms): 1,240 s on 32 vCPUs (AMD EPYC).", "single points of a free atom or molecule in VASP, in several spin states (r²SCAN) (1 atoms): 32 s on 16 vCPUs (AMD EPYC).", "a leg of a r²SCAN trajectory in VASP, 4 runs (193 atoms): 4,079 to 7,440 s each on 32 vCPUs (AMD EPYC).", "single points in VASP (r²SCAN, r²SCAN+rVV10, PBEsol, RPBE), 3 runs (192 to 193 atoms): 563 to 690 s each on 32 vCPUs (AMD EPYC, Intel Xeon).", "single points of a free atom or molecule in VASP, in several spin states (r²SCAN, r²SCAN+rVV10, PBEsol, RPBE) (1 atoms): 54 s on 16 vCPUs (AMD EPYC).", "r²SCAN relaxation in VASP, after an impact (192 atoms): 1,722 s on 32 vCPUs (Intel Xeon).", "single point in VASP (r²SCAN), 2 runs (192 atoms): 621 to 941 s each on 32 vCPUs (AMD EPYC).", "r²SCAN single point in VASP, with Bader's charges by critic2 (192 atoms): 284 s on 32 vCPUs (AMD EPYC)."]}